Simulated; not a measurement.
{"material": "R-3m GeSb₂Te₄(0001) on R-3m Bi₂Te₃(0001)", "family": "junctions of semiconductors and insulators", "design": {"substrate": "Bi2Te3", "film": "GeSb2Te4", "fit": 1}, "method": "One abrupt interface between two stoichiometric slabs in vacuum, at 0 K, with the film strained to the substrate. Indices are on the axes of each space group's standard setting. Each crystal was relaxed beforehand in r²SCAN+rVV10 in VASP. The learned potential PET-MAD ranked its faces and endings, and with D3 chose the arrangement, and but for magnetic metals and some other magnets set the film's thinning and inner displacements and each slab's far face, which DFT holds as they are. r²SCAN+rVV10 in our DFT code (PAW, 480 eV, dipole correction) relaxed up to 6 Å on each side of the interface, and the same atoms of each slab alone, for up to three pairs of endings. The values are those of the pair with the highest work of separation less the cost of its two cuts, which is the potential's less what the bare slabs gain in DFT. Band edges are those of the unstrained bulk crystals in HSE06, plus any spin–orbit shift, lined up by the atoms' potentials in each slab's middle, and followed to the interface along any field there. The spin–orbit shifts of Bi₂Te₃ and GeSb₂Te₄ are HSE06's own, on that build. They're how far the whole zone's edges move, against the mean potential, when the coupling is turned on.", "check_against_measurements": {"summary": "The valence offsets were compared with published measurements on 103 pairs, whatever face was measured, and the conduction offsets on 40, many of them derived from measured gaps. They were 0.91 and 0.93 eV off (root mean square). Half of the valence offsets were within 0.38 eV, but 19 missed by over 1 eV, and the worst by 3.9 eV. Sorted afterwards, those with a face that is said to be made neutral by a partly filled plane, or with a warning of a field, did no better than predicting no change, and those with a gap of over 6 eV were about 1.2 eV off. The work and the dipole are unchecked. About a fifth of the library was added after this comparison: most of its magnets, ordered alloys and semimetals, every crystal of over 24 atoms, and those with Pr, Nd or a noble gas.", "properties": {"valence offset": {"bar": "missed, with a mean error in a change of 0.92 eV, against a bar of 0.35 and 1.76 for predicting no change", "least_change_taken_as_resolved": "0.95 eV"}, "conduction offset": {"bar": "missed, with a mean error in a change of 0.70 eV, against a bar of 0.35 and 1.42 for predicting no change", "least_change_taken_as_resolved": "0.95 eV"}}}, "known_limit": "Our DFT code often warns that a k-mesh, which is shifted off Γ, lacks the crystal's symmetry. For 107 bulk crystals with that warning, the HSE06 gaps were within 0.1 eV of VASP's. Its effect on the slabs is untested.", "warnings": ["GeSb₂Te₄ is a small ordered cell, which stands for a crystal whose mixed atoms are usually disordered. Its gap and band edges may differ from a random one's by a few tenths of an eV.", "Nothing tests how far the two crystals would react in time, or whether this interface could be grown. Other faces, endings or oxygen contents can give very different values."], "caution": "Some of these results are doubtful; see the notes after them.", "substrate": {"formula": "Bi2Te3", "space_group": "R-3m", "lattice_lengths_A": [4.393, 4.393, 31.582], "face": "(0001)", "cells_in_the_ending": 1, "outer_planes_before_relaxing": "Te, Bi at 1.7 Å", "on_the_relaxed_bare_face": "each element's outermost atom lies at a depth of 0.0 Å for Te and 1.7 Å for Bi", "hse06_gap_eV": 0.08, "r2scan_rvv10_gap_without_spin_orbit_coupling_eV": 0.72, "spin_orbit_coupling_included": true, "bare_ionisation_energy_eV": 5.3, "bare_electron_affinity_eV": 5.21}, "film": {"formula": "GeSb2Te4", "space_group": "R-3m", "lattice_lengths_A": [4.26, 4.26, 41.25], "face": "(0001)", "cells_in_the_ending": 1, "outer_planes_before_relaxing": "Te, Sb at 1.7 Å", "on_the_relaxed_bare_face": "each element's outermost atom lies at a depth of 0.0 Å for Te, 1.6 Å for Sb and 5.2 Å for Ge", "note": "The lattice lengths are the unstrained crystal's, and the bare levels the strained film's.", "hse06_gap_eV": 0.12, "r2scan_rvv10_gap_without_spin_orbit_coupling_eV": 0.31, "spin_orbit_coupling_included": true, "bare_ionisation_energy_eV": 4.73, "bare_electron_affinity_eV": 4.6}, "fit": "1 cell of GeSb₂Te₄(0001) on 1 of Bi₂Te₃(0001), with [11-20] along [1-210], in 16.7 Å² and 29 atoms; the film is strained by +3.1% and +3.1% in the plane and −3.8% along its normal", "values": {"valence_offset_eV": null, "conduction_offset_eV": null, "work_of_separation_J_per_m2": 0.33, "shortest_distance_across_A": 3.88, "interface_dipole_eV": null, "alignment": null}, "standard_errors": {}, "definitions": {"valence_offset_eV": "The film's valence edge less the substrate's.", "conduction_offset_eV": "The film's conduction edge less the substrate's.", "work_of_separation_J_per_m2": "The energy to part the interface into two relaxed slabs, with the film still strained.", "shortest_distance_across_A": "The shortest distance between an atom of the substrate and one of the film.", "interface_dipole_eV": "How far joining raises the film's levels against the substrate's, from where a common vacuum level puts them."}, "search": ["the learned potential PET-MAD, with D3's dispersion, relaxed 32 placings, and has a work of separation of 0.32 J/m² for this one", "Bi₂Te₃ ends, before relaxing and in one cell of its face, in Te, Bi at 1.7 Å", "GeSb₂Te₄ ends, before relaxing and in one cell of its face, in Te, Sb at 1.7 Å"], "other_endings": [], "bonding": "shortest distance across 3.88 Å (Te–Te, the film's atom first); contacts within 1.17 times their covalent radii and 0.7 Å of both atoms' shortest: none", "structure": {"cell_A": [[4.393, 0.0, 0.0], [-2.197, 3.805, 0.0], [0.0, 0.0, 69.12]], "symbols": "Te Bi Te Bi Te Te Bi Te Bi Te Te Bi Te Bi Te Te Sb Te Ge Te Sb Te Te Sb Te Ge Te Sb Te", "substrate_atoms": 15, "positions_from_the_learned_potential_A": [[0.01, 0.0, 6.93], [2.2, 1.27, 8.64], [0.0, 2.54, 10.7], [0.0, 0.0, 12.74], [2.2, 1.27, 14.46], [0.0, 2.54, 17.47], [2.2, 3.8, 19.19], [2.2, 1.27, 21.23], [0.0, 2.54, 23.27], [2.2, 3.8, 24.99], [2.2, 1.27, 28.0], [-0.0, 2.54, 29.72], [2.19, 3.8, 31.77], [2.18, 1.26, 33.8], [-0.01, 2.53, 35.52], [2.18, 1.28, 62.19], [4.37, 0.02, 60.55], [-0.02, 2.55, 58.59], [2.17, 1.29, 56.96], [4.37, 0.01, 55.3], [-0.03, 2.56, 53.36], [2.17, 1.28, 51.72], [4.37, 0.02, 48.95], [-0.03, 2.56, 47.32], [2.18, 1.28, 45.38], [4.37, 0.02, 43.72], [-0.02, 2.55, 42.1], [2.17, 1.29, 40.13], [4.38, 0.01, 38.5]], "relaxed_positions_A": [[0.01, 0.0, 6.93], [2.2, 1.27, 8.64], [0.0, 2.54, 10.7], [0.0, 0.0, 12.74], [2.2, 1.27, 14.46], [0.0, 2.54, 17.47], [2.2, 3.8, 19.19], [2.2, 1.27, 21.23], [0.0, 2.54, 23.27], [2.2, 3.8, 24.99], [2.2, 1.27, 28.0], [0.0, 2.54, 29.72], [2.19, 3.8, 31.76], [2.18, 1.27, 33.81], [-0.01, 2.54, 35.53], [2.17, 1.29, 62.18], [4.37, 0.03, 60.54], [-0.02, 2.55, 58.58], [2.17, 1.3, 56.95], [4.37, 0.02, 55.3], [-0.03, 2.56, 53.35], [2.17, 1.29, 51.72], [4.37, 0.02, 48.95], [-0.03, 2.57, 47.31], [2.17, 1.28, 45.37], [4.36, 0.03, 43.72], [-0.0, 2.54, 42.07], [2.16, 1.3, 40.12], [4.39, 0.0, 38.47]], "largest_force_eV_per_A": 0.029}, "notes_on_the_results": {"warnings": ["Spin–orbit coupling may close or invert Bi₂Te₃'s gap, so its edges may be out by a few tenths of an eV.", "Spin–orbit coupling may close or invert GeSb₂Te₄'s gap, so its edges may be out by a few tenths of an eV.", "The comparison with measurements had no search of the whole zone, and took every spin–orbit shift from r²SCAN, so it doesn't test how the edges of Bi₂Te₃ and GeSb₂Te₄ are found here."], "why_null": "Values of valence_offset_eV, conduction_offset_eV, interface_dipole_eV and alignment that aren't known to be sound are left out."}, "run_times": ["structure search with the learned potential PET-MAD and D3 (29 atoms): 101 s on 16 vCPUs (AMD EPYC).", "r²SCAN+rVV10 potentials and edges of a bulk crystal in our DFT code, 2 runs (5 to 7 atoms): 7 to 18 s each on 16 vCPUs (AMD EPYC, Intel Xeon).", "HSE06 band edges of a bulk crystal in our DFT code, 2 runs (5 to 7 atoms): 10 to 31 s each on 16 vCPUs (AMD EPYC).", "r²SCAN+rVV10 relaxation of a slab in our DFT code, 3 runs (14 to 29 atoms): 18 to 88 s each on 16 vCPUs (AMD EPYC, Intel Xeon).", "r²SCAN+rVV10 single point of a slab in our DFT code, 3 runs (14 to 29 atoms): 12 to 36 s each on 16 vCPUs (AMD EPYC).", "HSE06 band edges of Bi₂Te₃, at listed points and over the zone, in our DFT code (5 atoms): 14 s on 16 vCPUs (AMD EPYC).", "HSE06 band edges of Bi₂Te₃ over the zone, without and with spin–orbit coupling, each started from r²SCAN, in our DFT code (5 atoms): 174 s on 16 vCPUs (Intel Xeon).", "HSE06 band edges of GeSb₂Te₄, at listed points and over the zone, in our DFT code (7 atoms): 35 s on 16 vCPUs (Intel Xeon).", "HSE06 band edges of GeSb₂Te₄ over the zone, without and with spin–orbit coupling, each started from r²SCAN, in our DFT code (7 atoms): 131 s on 16 vCPUs (Intel Xeon)."]}